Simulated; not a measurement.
{"series": "Adsorption of compounds of Zr on TiN(111), with a full layer of NH in the places of the next N", "what_changes": "the ligands", "about": "These values are gathered from the members' own records, and the series may have further members that aren't given here. A pair of members is compared in the methods that have both. The methods disagree on it if two put it in opposite orders, each by more than any stated margin, and it's otherwise too close to tell if one is within that margin. Signs are counted likewise. A percentage is null where the mean size is within the margin. Agreement between methods doesn't show that they're right.", "quantities": [{"quantity": "adsorption energy, in eV", "methods_and_checks": ["Plane-wave PAW DFT, with one adsorbate in a periodic slab's cell. A learned potential proposed the poses, r²SCAN+rVV10 relaxed the best, and the other functionals took its lowest structure, which they relaxed again on metals and left as it was elsewhere, so another form may be lower in them. Each value is for the lowest structure found in which the adsorbate stays whole, counted from the clean slab and the free adsorbate, and is negative for binding. A member that reacted in every start, or in effect in its lowest structure, is missing. Reactions weren't searched for and no barrier was calculated, so a member with no remark on a lower product may be only metastable too. Members can also differ in their cell, as each one's coverage shows, and unlike surfaces in their slab's thickness and in how fully they're ended."], "members": [{"member": "ZrCl4", "note": "1.1 per nm²; Zr bonded to the surface's N at 2.31 Å, hydrogen-bonded; its class is unchecked against measurements", "r²SCAN+rVV10": -1.66, "rev-vdW-DF2": -1.42, "vdW-DF2": -0.67}, {"member": "Zr(NMe2)4", "note": "0.7 per nm²; hydrogen-bonded; its class is unchecked against measurements", "r²SCAN+rVV10": -0.9, "rev-vdW-DF2": -0.75, "vdW-DF2": -0.77}, {"member": "ZrCp(NMe2)3", "note": "0.7 per nm²; no bond to the surface; its class is unchecked against measurements", "r²SCAN+rVV10": -0.89, "rev-vdW-DF2": -0.74, "vdW-DF2": -0.75}, {"member": "Zr(NEtMe)4", "note": "0.7 per nm²; no bond to the surface; its class is unchecked against measurements. ", "r²SCAN+rVV10": -0.98, "rev-vdW-DF2": -0.82, "vdW-DF2": -0.87}], "agreement": {"margin": 0.05, "all methods": {"on_each_member's_sign": {"agree": 4, "disagree": 0}, "on_each_pair's_order": {"agree": 2, "disagree": 3, "too_close_to_tell": 1}}, "rev-vdW-DF2 against r²SCAN+rVV10": {"on_each_member's_sign": {"agree": 4, "disagree": 0}, "on_each_pair's_order": {"agree": 5, "disagree": 0, "too_close_to_tell": 1}, "mean_difference": 0.175, "mean_absolute_difference_as_percent_of_the_mean_size": 15.8, "mean_absolute_difference_in_changes_between_members_as_percent_of_their_mean_size": 11.7}, "vdW-DF2 against r²SCAN+rVV10": {"on_each_member's_sign": {"agree": 4, "disagree": 0}, "on_each_pair's_order": {"agree": 2, "disagree": 3, "too_close_to_tell": 1}, "mean_difference": 0.342, "mean_absolute_difference_as_percent_of_the_mean_size": 30.9, "mean_absolute_difference_in_changes_between_members_as_percent_of_their_mean_size": 110.9}}}]}